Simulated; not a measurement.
{"subject": "Diffusion of Ti along the coincidence interface of Ru(0001) with Al-terminated α-Al2O3(0001)", "series": ["Solutes and the host's own atoms diffusing along the coincidence interface of Ru(0001) with Al-terminated α-Al2O3(0001), in which the moving element changes", "Diffusion of Ti along interfaces of Ru (hcp), in which the liner or cap changes"], "method": "Plane-wave PAW r²SCAN, at a cutoff of 540 eV, with no spin–orbit coupling, zero-point energy, tunnelling or entropy. The periodic cell has 164 sites and one defect, 9.4 Å from its images. Its size is fixed, as are the atoms at its second interface, 14.9 Å away through the Ru and 9.7 Å on the other side. The perfect crystal's cell has 96 sites, and meshes that are about as dense. A learned potential proposed the defect's forms and the hops between them, some of several atoms at once, from 4.5 Å into the Ru, where heights are negative, to 1.0 Å beyond the interface. The guest wasn't tried on the sites of the Al2O3 or inside that, where it may lie lower. An optimiser of ours then relaxed on r²SCAN's forces the forms that might be lowest, and the forms and saddles of the lowest routes, aiming at 0.03 eV/Å, on 6 k-points and with a Gaussian smearing of 0.25 eV. Those runs had no spin. It passed by those of the host's hops that the potential, corrected by the case's DFT results, put about 0.3 eV or more under their route's top. Hops in which atoms pass from site to site in a ring round the cell were left out. Each relaxed hop was traced from end to end, in steps that move no atom by more than about 1 Å, so a short one may have no points but its ends and its top. No frequencies were calculated. Each energy is a single point on 31 k-points, with a search for lower electronic states, extrapolated from a smearing of 0.15 eV. There the program solves a few k-points and interpolates to the rest, and the search's trials take a coarser mesh. The other methods are such single points on r²SCAN's deciding structures, on 31 k-points, scaled to their own volume of Ru: PBEsol (510 eV, lengths × 0.9954) and RPBE (510 eV, lengths × 1.0116). Lengths, charges and moments are r²SCAN's. A route is a chain of hops that carries Ti on without end, at least partly along the named direction, and its migration barrier is its highest point over that defect's lowest form. A guest and its vacancy or extra atom travel together, within about half the cell's width, so routes on which they part are left out. Each activation energy counts from the lowest state in its own cell, so where the interface binds the mover it can have a higher one than the crystal and still carry more. An activation energy adds the cost of forming that defect from the lowest state of Ti in the same cell, with the host's atoms taken from or given to the perfect crystal.", "known_errors": "In random cases without a gap, a second search, twice as hard and on another potential, changed the easiest direction's value by 0.03 eV on average (2% of the mean value), and by over 0.1 eV in 4 of 32, and the other direction's by 0.02 eV on average (1% of the mean value), and by over 0.1 eV in 3 of 32. In tests, mostly of metals' grain boundaries, a new search in a cell of about twice the area changed the easiest direction's value by 0.15 eV on average (8% of the mean value), and by over 0.1 eV in 7 of 12, and the other direction's by 0.13 eV on average (6% of the mean value), and by over 0.1 eV in 3 of 11. One ordered boundary or interface at 0 K isn't a real one, which is more disordered and has many routes.", "lab_check": "This sort missed its lab check, of activation energies along wires' interfaces. Differences between liners or caps were off by 0.39 eV, or 128% of their measured size. Real liners and caps are often amorphous, and ours are crystals.", "clean_interface": {"method": "r²SCAN", "surface_cells_of_wire_and_partner": [3, 1], "angle_between_their_shortest_lattice_vectors_deg": 30.0, "wire_strain_percent": 0, "partner_principal_strains_percent": [-1.6, -1.6], "wire_thickness_A": 14.9, "partner_thickness_A": 9.7, "wire_atoms_in_a_full_layer": 12, "wire_atoms_added_at_the_interface": 0, "wires_outer_layers": [{"atoms": 12, "spacing_from_the_partners_first_layer_A": 1.98}], "pairs_across_the_interface": {"Ru-Al": {"shortest_A": 2.57, "within_3.2_A": {"pairs_per_nm2": 15.8, "mean_A": 2.57}}, "Ru-O": {"shortest_A": 2.3, "within_2.54_A": {"pairs_per_nm2": 15.8, "mean_A": 2.3}}}, "work_of_separation_J_m2": 1.55, "work_of_parting_one_layer_within_the_wire_J_m2": 6.49, "found_by": "learned potentials' searches over translations and the number of the wire's atoms, with the lowest forms relaxed in r²SCAN. The orientation and termination were chosen, and the interface was kept sharp.", "works_between_the_materials": "They're of this form in a slab with the oxide's far face bare, since a second interface raises them."}, "in_the_perfect_crystal": [{"defect": "Ti on a site", "searched": {"PET-MAD": {"starts": 5, "forms": 1}, "r²SCAN": {"forms": 1}}, "forms": [{"form": "A", "Ti": {"neighbours_A": {"Ru": [2.66, 2.66, 2.66, 2.66, 2.66, 2.66, 2.72, 2.73, 2.73, 2.73, 2.73, 2.73]}, "next_atom_beyond_those_A": 3.77, "Voronoi_volume_A3": 13.8, "from_the_nearest_Ru_site_A": 0.0, "Bader_charge_e": 1.46}, "over_the_lowest_form_eV": {"r²SCAN": 0.0}}], "lowest_form_over_the_lowest_state_of_Ti_here_eV": {"r²SCAN": 0.0, "PBEsol": 0.0, "RPBE": 0.0}}, {"defect": "Ti in place of Ru, with one Ru vacancy", "searched": {"PET-MAD": {"starts": 40, "forms": 15, "paths": 51}, "r²SCAN": {"forms": 9, "paths": 2, "further_tops_looked_at": 6}}, "forms": [{"form": "A", "Ti": {"neighbours_A": {"Ru": [2.61, 2.61, 2.65, 2.65, 2.72, 2.72, 2.72, 2.75, 2.75, 2.78, 2.78]}, "next_atom_beyond_those_A": 3.67, "Voronoi_volume_A3": 15.2, "from_the_nearest_Ru_site_A": 0.13, "Bader_charge_e": 1.45}, "emptiest_Ru_site_before_it_was_emptied": {"neighbours_A": {"Ru": [2.64, 2.64, 2.64, 2.64, 2.64, 2.64, 2.7, 2.7, 2.7, 2.7, 2.7, 2.7]}, "next_atom_beyond_those_A": 3.78, "Voronoi_volume_A3": 13.5}, "nearest_atom_to_that_site_now_A": 2.51, "Ti_to_that_A": 2.51, "over_the_lowest_form_eV": {"r²SCAN": 0.0}}, {"form": "B", "Ti": {"neighbours_A": {"Ru": [2.62, 2.62, 2.65, 2.67, 2.67, 2.7, 2.7, 2.71, 2.76, 2.8, 2.87]}, "next_atom_beyond_those_A": 3.66, "Voronoi_volume_A3": 15.2, "from_the_nearest_Ru_site_A": 0.13, "Bader_charge_e": 1.45}, "emptiest_Ru_site_before_it_was_emptied": {"neighbours_A": {"Ru": [2.64, 2.64, 2.64, 2.64, 2.64, 2.64, 2.7, 2.7, 2.7, 2.7, 2.7, 2.7]}, "next_atom_beyond_those_A": 3.78, "Voronoi_volume_A3": 13.5}, "nearest_atom_to_that_site_now_A": 2.58, "Ti_to_that_A": 2.58, "over_the_lowest_form_eV": {"r²SCAN": 0.07}}, {"form": "C", "Ti": {"neighbours_A": {"Ru": [2.66, 2.66, 2.66, 2.66, 2.67, 2.67, 2.72, 2.72, 2.72, 2.72, 2.72, 2.73]}, "next_atom_beyond_those_A": 3.77, "Voronoi_volume_A3": 13.8, "from_the_nearest_Ru_site_A": 0.0, "Bader_charge_e": 1.46}, "emptiest_Ru_site_before_it_was_emptied": {"neighbours_A": {"Ru": [2.64, 2.64, 2.64, 2.64, 2.64, 2.64, 2.7, 2.7, 2.7, 2.7, 2.7, 2.7]}, "next_atom_beyond_those_A": 3.78, "Voronoi_volume_A3": 13.5}, "nearest_atom_to_that_site_now_A": 2.6, "Ti_to_that_A": 6.58, "over_the_lowest_form_eV": {"r²SCAN": 0.07}}, {"form": "D", "Ti": {"neighbours_A": {"Ru": [2.66, 2.66, 2.66, 2.66, 2.66, 2.66, 2.71, 2.71, 2.72, 2.72, 2.74, 2.74]}, "next_atom_beyond_those_A": 3.77, "Voronoi_volume_A3": 13.8, "from_the_nearest_Ru_site_A": 0.01, "Bader_charge_e": 1.46}, "emptiest_Ru_site_before_it_was_emptied": {"neighbours_A": {"Ru": [2.64, 2.64, 2.64, 2.64, 2.64, 2.64, 2.7, 2.7, 2.7, 2.7, 2.7, 2.7]}, "next_atom_beyond_those_A": 3.78, "Voronoi_volume_A3": 13.5}, "nearest_atom_to_that_site_now_A": 2.61, "Ti_to_that_A": 4.69, "over_the_lowest_form_eV": {"r²SCAN": 0.08}}], "lowest_form_over_the_lowest_state_of_Ti_here_eV": {"r²SCAN": 2.77, "PBEsol": 2.97, "RPBE": 2.6}, "main_hops": [{"hop": 1, "between_forms": ["A", "A"], "atoms_that_move_A": [["Ti", 2.38]], "Ti_at_the_top": {"neighbours_A": {"Ru": [2.43, 2.44, 2.44, 2.44]}, "next_atom_beyond_those_A": 2.99, "Voronoi_volume_A3": 17.2, "Bader_charge_e": 1.43}, "top_over_its_two_ends_eV": {"r²SCAN": [0.69, 0.69]}, "top_over_the_lowest_form_eV": {"r²SCAN": 0.69}}, {"hop": 2, "between_forms": ["A", "B"], "atoms_that_move_A": [["Ru", 2.65]], "Ru_at_the_top": {"neighbours_A": {"Ti": [2.38], "Ru": [2.44, 2.48, 2.5]}, "next_atom_beyond_those_A": 2.92, "Voronoi_volume_A3": 17.2, "Bader_charge_e": -0.14}, "top_over_its_two_ends_eV": {"r²SCAN": [2.29, 2.22]}, "top_over_the_lowest_form_eV": {"r²SCAN": 2.29}}], "lowest_route_in_any_direction": {"hops_in_a_repeat": 6, "repeat_A": 4.26, "highest_hop": 2, "migration_barrier_eV": {"r²SCAN": 2.29, "PBEsol": 2.35, "RPBE": 2.13}}}, {"defect": "Ti as an interstitial, or on a site beside an interstitial Ru atom", "not_calculated": "The learned potential put this defect's forms, and any routes that it found, over 1 eV above another's."}], "at_the_interface": [{"defect": "Ti on a site", "searched": {"PET-MAD": {"starts": 20, "forms": 5}, "r²SCAN": {"forms": 1}}, "forms": [{"form": "A", "Ti": {"height_A": -0.74, "neighbours_A": {"O": [2.01]}, "next_atom_beyond_those_A": 2.65, "Voronoi_volume_A3": 13.8, "from_the_nearest_Ru_site_A": 0.26}, "host_atoms_well_off_their_sites": 1, "over_the_lowest_form_eV": {"r²SCAN": 0.0}}]}, {"defect": "Ti in place of Ru, with one Ru vacancy", "searched": {"PET-MAD": {"starts": 76, "forms": 55, "paths": 157}, "r²SCAN": {"forms": 12, "paths": 7, "further_tops_looked_at": 1}}, "forms": [{"form": "A", "Ti": {"height_A": -0.73, "neighbours_A": {"O": [2.0]}, "next_atom_beyond_those_A": 2.63, "Voronoi_volume_A3": 14.9, "from_the_nearest_Ru_site_A": 0.29}, "emptiest_Ru_site_before_it_was_emptied": {"height_A": -0.99, "neighbours_A": {"O": [2.3], "Ru": [2.56, 2.56, 2.61, 2.64, 2.64, 2.65, 2.65, 2.83, 2.83], "Al": [2.57]}, "next_atom_beyond_those_A": 3.45, "Voronoi_volume_A3": 13.2}, "nearest_atom_to_that_site_now_A": 2.25, "Ti_to_that_A": 2.55, "host_atoms_well_off_their_sites": 1, "over_the_lowest_form_eV": {"r²SCAN": 0.0}}, {"form": "B", "Ti": {"height_A": -0.73, "neighbours_A": {"O": [2.0]}, "next_atom_beyond_those_A": 2.66, "Voronoi_volume_A3": 14.9, "from_the_nearest_Ru_site_A": 0.27}, "emptiest_Ru_site_before_it_was_emptied": {"height_A": -0.99, "neighbours_A": {"O": [2.3], "Ru": [2.56, 2.56, 2.61, 2.64, 2.64, 2.65, 2.65, 2.83, 2.83], "Al": [2.57]}, "next_atom_beyond_those_A": 3.45, "Voronoi_volume_A3": 13.2}, "nearest_atom_to_that_site_now_A": 2.26, "Ti_to_that_A": 2.59, "host_atoms_well_off_their_sites": 1, "over_the_lowest_form_eV": {"r²SCAN": 0.03}}, {"form": "C", "Ti": {"height_A": -0.75, "neighbours_A": {"O": [2.0]}, "next_atom_beyond_those_A": 2.6, "Voronoi_volume_A3": 14.8, "from_the_nearest_Ru_site_A": 0.25}, "emptiest_Ru_site_before_it_was_emptied": {"height_A": -0.99, "neighbours_A": {"O": [2.3], "Ru": [2.56, 2.56, 2.61, 2.64, 2.64, 2.65, 2.65, 2.83, 2.83], "Al": [2.57]}, "next_atom_beyond_those_A": 3.45, "Voronoi_volume_A3": 13.2}, "nearest_atom_to_that_site_now_A": 2.3, "Ti_to_that_A": 2.65, "host_atoms_well_off_their_sites": 1, "over_the_lowest_form_eV": {"r²SCAN": 0.06}}, {"form": "D", "Ti": {"height_A": -0.75, "neighbours_A": {"O": [2.01]}, "next_atom_beyond_those_A": 2.62, "Voronoi_volume_A3": 14.8, "from_the_nearest_Ru_site_A": 0.24}, "emptiest_Ru_site_before_it_was_emptied": {"height_A": -0.99, "neighbours_A": {"O": [2.3], "Ru": [2.56, 2.56, 2.61, 2.64, 2.64, 2.65, 2.65, 2.83, 2.83], "Al": [2.57]}, "next_atom_beyond_those_A": 3.45, "Voronoi_volume_A3": 13.2}, "nearest_atom_to_that_site_now_A": 2.29, "Ti_to_that_A": 2.67, "host_atoms_well_off_their_sites": 1, "over_the_lowest_form_eV": {"r²SCAN": 0.06}}, {"form": "E", "Ti": {"height_A": -0.74, "neighbours_A": {"O": [2.0]}, "next_atom_beyond_those_A": 2.63, "Voronoi_volume_A3": 14.9, "from_the_nearest_Ru_site_A": 0.27}, "emptiest_Ru_site_before_it_was_emptied": {"height_A": -0.99, "neighbours_A": {"O": [2.3], "Ru": [2.56, 2.56, 2.61, 2.64, 2.64, 2.65, 2.65, 2.83, 2.83], "Al": [2.57]}, "next_atom_beyond_those_A": 3.45, "Voronoi_volume_A3": 13.2}, "nearest_atom_to_that_site_now_A": 2.36, "Ti_to_that_A": 2.74, "host_atoms_well_off_their_sites": 1, "over_the_lowest_form_eV": {"r²SCAN": 0.8}}, {"form": "F", "Ti": {"height_A": -0.74, "neighbours_A": {"O": [2.0]}, "next_atom_beyond_those_A": 2.65, "Voronoi_volume_A3": 14.9, "from_the_nearest_Ru_site_A": 0.27}, "emptiest_Ru_site_before_it_was_emptied": {"height_A": -0.99, "neighbours_A": {"O": [2.3], "Ru": [2.56, 2.56, 2.61, 2.64, 2.64, 2.65, 2.65, 2.83, 2.83], "Al": [2.57]}, "next_atom_beyond_those_A": 3.45, "Voronoi_volume_A3": 13.2}, "nearest_atom_to_that_site_now_A": 2.36, "Ti_to_that_A": 2.75, "host_atoms_well_off_their_sites": 1, "over_the_lowest_form_eV": {"r²SCAN": 0.8}}], "main_hops": [{"hop": 1, "between_forms": ["E", "F"], "atoms_that_move_A": [["Ti", 2.64]], "Ti_at_the_top": {"height_A": -0.48, "neighbours_A": {"O": [2.04, 2.43, 2.8], "Ru": [2.35, 2.58, 2.78], "Al": [2.79]}, "next_atom_beyond_those_A": 3.08, "Voronoi_volume_A3": 15.8}, "top_over_its_two_ends_eV": {"r²SCAN": [0.66, 0.65]}, "top_over_the_lowest_form_eV": {"r²SCAN": 1.45}}, {"hop": 2, "between_forms": ["E", "A"], "atoms_that_move_A": [["Ru", 2.58]], "Ru_at_the_top": {"height_A": -0.86, "neighbours_A": {"Ti": [2.21], "Ru": [2.52, 2.65, 2.77, 2.78], "O": [2.53, 2.64]}, "next_atom_beyond_those_A": 3.01, "Voronoi_volume_A3": 16.2}, "top_over_its_two_ends_eV": {"r²SCAN": [1.26, 2.05]}, "top_over_the_lowest_form_eV": {"r²SCAN": 2.05}}, {"hop": 3, "between_forms": ["D", "B"], "atoms_that_move_A": [["Ru", 2.57]], "Ru_at_the_top": {"height_A": -0.97, "neighbours_A": {"Ti": [2.33], "Ru": [2.34, 2.56, 2.89], "O": [2.69, 2.71], "Al": [2.72]}, "next_atom_beyond_those_A": 3.0, "Voronoi_volume_A3": 16.3, "moment_muB": 0.77}, "top_over_its_two_ends_eV": {"r²SCAN": [2.0, 2.03]}, "top_over_the_lowest_form_eV": {"r²SCAN": 2.06}}], "lowest_route_along_[2-1-10]": {"hops_in_a_repeat": 12, "repeat_A": {"[2-1-10]": 4.06, "[01-10]": 2.34}, "highest_hop": 3, "migration_barrier_eV": {"r²SCAN": 2.06, "PBEsol": 2.15, "RPBE": 1.95}}, "lowest_route_along_[01-10]": {"hops_in_a_repeat": 12, "repeat_A": {"[2-1-10]": 4.06, "[01-10]": 2.34}, "highest_hop": 3, "migration_barrier_eV": {"r²SCAN": 2.06, "PBEsol": 2.15, "RPBE": 1.95}}}, {"defect": "Ti as an interstitial, or on a site beside an interstitial Ru atom", "searched": {"PET-MAD": {"starts": 105, "paths": 48}, "r²SCAN": {"paths": 2}}, "main_hops": [{"hop": 1, "between_forms": ["B", "A"], "atoms_that_move_A": [["Ti", 2.6]], "Ti_at_the_top": {"height_A": 0.23, "neighbours_A": {"O": [1.95, 1.97, 2.36], "Ru": [2.16, 2.25]}, "next_atom_beyond_those_A": 2.5, "Voronoi_volume_A3": 10.3}}, {"hop": 2, "between_forms": ["B", "C"], "atoms_that_move_A": [["Al", 1.07]], "Al_at_the_top": {"height_A": 1.4, "neighbours_A": {"O": [1.7, 1.71, 1.73]}, "next_atom_beyond_those_A": 2.32, "Voronoi_volume_A3": 9.1}}], "lowest_route_along_[2-1-10]": {"hops_in_a_repeat": 6, "repeat_A": {"[2-1-10]": 4.06, "[01-10]": 2.34}, "highest_hop": 2}, "lowest_route_along_[01-10]": {"hops_in_a_repeat": 6, "repeat_A": {"[2-1-10]": 4.06, "[01-10]": 2.34}, "highest_hop": 2}}], "no_result": "These searches give no activation energy along the interface, since its energies there include the clean cell's own gain.", "run_times": ["search for forms and paths on the learned potential PET-MAD, 16 runs (95 to 165 atoms): 2 to 3,744 s each on 8 vCPUs (AMD EPYC, Intel Xeon).", "search for forms and paths on the learned potential PET-MAD, 2 runs (163 to 165 atoms): 1,646 to 1,663 s each on 16 vCPUs (AMD EPYC).", "force constants on the learned potential PET-MAD, from which DFT's optimiser starts, 11 runs (163 to 165 atoms): 49 to 271 s each on 8 vCPUs (AMD EPYC, Intel Xeon).", "r²SCAN relaxations of forms, paths and saddles in the DFT code, 12 runs (163 to 165 atoms): 15 to 139 s each on one H100.", "r²SCAN single point, with a search for lower electronic states, in the DFT code, 17 runs (96 to 165 atoms): 36 to 89 s each on one H100.", "PBEsol stresses of the perfect crystal, for its lattice, in the DFT code (2 atoms): 13 s on 16 vCPUs (AMD EPYC).", "PBEsol single point, with a search for lower electronic states, in the DFT code, 8 runs (163 to 165 atoms): 28 to 53 s each on one H100.", "RPBE stresses of the perfect crystal, for its lattice, in the DFT code (2 atoms): 13 s on 16 vCPUs (AMD EPYC).", "RPBE single point, with a search for lower electronic states, in the DFT code, 8 runs (163 to 165 atoms): 29 to 43 s each on one H100.", "r²SCAN relaxations of forms, paths and saddles in the DFT code, 13 runs (95 to 96 atoms): 239 to 2,386 s each on 8 vCPUs (AMD EPYC, AMD EPYC 9755).", "PBEsol single point, with a search for lower electronic states, in the DFT code, 4 runs (95 to 96 atoms): 311 to 831 s each on 8 vCPUs (AMD EPYC, AMD EPYC 9755).", "RPBE single point, with a search for lower electronic states, in the DFT code, 4 runs (95 to 96 atoms): 413 to 757 s each on 8 vCPUs (AMD EPYC, AMD EPYC 9755).", "r²SCAN single point, with a search for lower electronic states, in the DFT code, 6 runs (95 atoms): 1,268 to 2,047 s each on 8 vCPUs (AMD EPYC 9755, Intel Xeon).", "r²SCAN single point, with a search for lower electronic states, in the DFT code (96 atoms): 357 s on 16 vCPUs (AMD EPYC)."]}